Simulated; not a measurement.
{"material": "I-42d ZnSnAs₂(101) on Imma Zn₂SnO₄(001) [spinel (100)]", "family": "junctions of semiconductors and insulators", "design": {"substrate": "Zn2SnO4", "film": "ZnSnAs2", "fit": 1}, "method": "One abrupt interface between two stoichiometric slabs in vacuum, at 0 K, with the film strained to the substrate. Indices are on the axes of each space group's standard setting. Each crystal was relaxed beforehand in r²SCAN+rVV10 in VASP. The learned potential PET-MAD ranked its faces and endings, and with D3 chose the arrangement, and but for magnetic metals and some other magnets set the film's thinning and inner displacements and each slab's far face, which DFT holds as they are. r²SCAN+rVV10 in our DFT code (PAW, 480 eV, dipole correction) relaxed up to 6 Å on each side of the interface, and the same atoms of each slab alone, for up to three pairs of endings. The values are those of the pair with the highest work of separation less the cost of its two cuts, which is the potential's less what the bare slabs gain in DFT. That pair's bare substrate is then looked up in a table, made once beforehand, of the slabs that this library's calculations relaxed for the same cut of that face. The lowest in the same cell and on the same k-mesh is taken, unless one on another mesh, or in a smaller cell that tiles this one, is clearly lower. Any with more paired anions is passed over. The table's slab is run as it stands, in this cell and on this k-mesh, and here it's 0.09 J/m² lower than the search's own. So the work of separation, the substrate's bare levels and the dipole are that slab's. The bare film is the search's own, and may not be its lowest. The field that carries the joined cell's band edges to the interface is still fitted with the search's own slab. Band edges are those of the unstrained bulk crystals in HSE06, plus any spin–orbit shift, lined up by the atoms' potentials in each slab's middle, and followed to the interface along any field there. The spin–orbit shifts of Zn₂SnO₄ and ZnSnAs₂ are from r²SCAN in VASP.", "check_against_measurements": {"summary": "The valence offsets were compared with published measurements on 103 pairs, whatever face was measured, and the conduction offsets on 40, many of them derived from measured gaps. They were 0.91 and 0.93 eV off (root mean square). Half of the valence offsets were within 0.38 eV, but 19 missed by over 1 eV, and the worst by 3.9 eV. Sorted afterwards, those with a face that is said to be made neutral by a partly filled plane, or with a warning of a field, did no better than predicting no change, and those with a gap of over 6 eV were about 1.2 eV off. The work and the dipole are unchecked. About a fifth of the library was added after this comparison: most of its magnets, ordered alloys and semimetals, every crystal of over 24 atoms, and those with Pr, Nd or a noble gas.", "properties": {"valence offset": {"bar": "missed, with a mean error in a change of 0.92 eV, against a bar of 0.35 and 1.76 for predicting no change", "least_change_taken_as_resolved": "0.95 eV"}, "conduction offset": {"bar": "missed, with a mean error in a change of 0.70 eV, against a bar of 0.35 and 1.42 for predicting no change", "least_change_taken_as_resolved": "0.95 eV"}}}, "known_limit": "Our DFT code often warns that a k-mesh, which is shifted off Γ, lacks the crystal's symmetry. For 107 bulk crystals with that warning, the HSE06 gaps were within 0.1 eV of VASP's. Its effect on the slabs is untested.", "warnings": ["Zn₂SnO₄ is a small ordered cell, which stands for a crystal whose mixed atoms are usually disordered. Its gap and band edges may differ from a random one's by a few tenths of an eV.", "Nothing tests how far the two crystals would react in time, or whether this interface could be grown. Other faces, endings or oxygen contents can give very different values."], "caution": "Some of these results are doubtful; see the notes after them.", "substrate": {"formula": "Zn2SnO4", "space_group": "Imma", "lattice_lengths_A": [5.984, 6.236, 8.66], "face": "(001)", "cells_in_the_ending": 1, "outer_planes_before_relaxing": "Zn, Zn₂O₄ at 0.9 Å, Zn at 1.9 Å", "on_the_relaxed_bare_face": "each element's outermost atom lies at a depth of 0.0 Å for O, 0.3 Å for Zn and 2.9 Å for Sn", "hse06_gap_eV": 2.82, "r2scan_rvv10_gap_without_spin_orbit_coupling_eV": 1.53, "spin_orbit_coupling_included": true, "bare_ionisation_energy_eV": 6.51, "bare_electron_affinity_eV": 3.7}, "film": {"formula": "ZnSnAs2", "space_group": "I-42d", "lattice_lengths_A": [5.851, 5.851, 11.709], "face": "(101)", "cells_in_the_ending": 2, "outer_planes_before_relaxing": "Zn, As at 0.7 Å, Zn at 1.3 Å, As₂ at 1.8 Å", "on_the_relaxed_bare_face": "each element's outermost atom lies at a depth of 0.0 Å for As, 0.6 Å for Zn and 2.2 Å for Sn", "note": "The lattice lengths are the unstrained crystal's, and the bare levels the strained film's.", "hse06_gap_eV": 0.64, "r2scan_rvv10_gap_without_spin_orbit_coupling_eV": 0.35, "spin_orbit_coupling_included": true, "bare_ionisation_energy_eV": 4.99, "bare_electron_affinity_eV": 4.35}, "fit": "2 cells of ZnSnAs₂(101) on 2 of Zn₂SnO₄(001), with [010] along [100], in 74.6 Å² and 248 atoms; the film is strained by +2.3% and −4.7% in the plane and +0.6% along its normal", "values": {"valence_offset_eV": 2.79, "conduction_offset_eV": 0.62, "work_of_separation_J_per_m2": 0.87, "shortest_distance_across_A": 1.91, "interface_dipole_eV": 1.27, "alignment": "staggered (type II), with the lower conduction edge in Zn₂SnO₄ and the higher valence edge in ZnSnAs₂"}, "standard_errors": {"valence_offset_eV": 0.2, "conduction_offset_eV": 0.2, "interface_dipole_eV": 0.2}, "definitions": {"valence_offset_eV": "The film's valence edge less the substrate's.", "conduction_offset_eV": "The film's conduction edge less the substrate's.", "work_of_separation_J_per_m2": "The energy to part the interface into two relaxed slabs, with the film still strained.", "shortest_distance_across_A": "The shortest distance between an atom of the substrate and one of the film.", "interface_dipole_eV": "How far joining raises the film's levels against the substrate's, from where a common vacuum level puts them.", "standard_errors": "Rough allowances for tied endings, a field in a slab, charge in r²SCAN's bands or a semimetal's gap on the k-mesh. They aren't statistical, and leave out the method's own error."}, "search": ["the learned potential PET-MAD, with D3's dispersion, relaxed 32 placings of 2 pairs of endings, and has a work of separation of 0.98 J/m² for this one, against its own bare slabs", "Zn₂SnO₄ ends, before relaxing and in one cell of its face, in Zn, Zn₂O₄ at 0.9 Å, Zn at 1.9 Å", "ZnSnAs₂(101) is made neutral by a partly filled outer plane, and ends, before relaxing and in 2 cells of its face, in Zn, As at 0.7 Å, Zn at 1.3 Å, As₂ at 1.8 Å", "Zn₂SnO₄'s indices are on its ordered cell's axes, and its (001) is the (100) face of its parent spinel"], "other_endings": ["with Zn₂SnO₄ ending in Sn₂O₄, Zn at 1.2 Å, Zn₂O₄ at 2.2 Å, the search's own cells rank 0.32 J/m² behind in the same DFT, and that pair was taken no further"], "bonding": "shortest distance across 1.91 Å (As–O, the film's atom first); contacts within 1.17 times their covalent radii and 0.7 Å of both atoms' shortest: As–O 1.3 per nm² at 1.91 Å, Zn–O 2.7 per nm² at 1.94–1.98 Å, As–Zn 2.7 per nm² at 2.36–2.40 Å, Sn–Zn 1.3 per nm² at 2.93 Å", "structure": {"cell_A": [[5.984, 0.0, 0.0], [0.0, 12.472, 0.0], [0.0, 0.0, 64.8]], "symbols": "O O Sn Sn O O Zn O O Zn Zn O O Zn O O Sn Sn O O Zn O O Zn Zn O O Zn O O Sn Sn O O Zn O O Zn Zn O O Zn O O Sn Sn O O Zn O O Zn Zn O O Zn O O Sn Sn O O Zn O O Zn Zn O O Zn O O Sn Sn O O Zn O O Zn Zn O O Zn O O Sn Sn O O Zn O O Zn Zn O O Zn O O Sn Sn O O Zn O O Zn Zn O O Zn O O Sn Sn O O Zn O O Zn Zn O O Zn O O Sn Sn O O Zn O O Zn Zn O O Zn O O Sn Sn O O Zn O O Zn Zn O O Zn O O Sn Sn O O Zn O O Zn Zn O O Zn Zn As Zn As As Sn Sn As As Sn Sn As As Zn Zn As As Zn Zn As As Sn Sn As As Sn Sn As As Zn Zn As As Zn Zn As As Sn Sn As As Sn Sn As As Zn Zn As As Zn Zn As As Sn Sn As As Sn Sn As As Zn Zn As As Zn Zn As As Sn Sn As As Sn Sn As As Zn As Zn", "substrate_atoms": 168, "positions_from_the_learned_potential_A": [[4.64, 4.68, 6.51], [1.34, 4.68, 6.51], [5.98, 12.47, 6.72], [5.98, 3.12, 6.72], [1.32, 1.56, 6.58], [4.66, 1.56, 6.58], [2.99, 4.67, 7.69], [5.98, 0.1, 8.73], [5.98, 3.01, 8.73], [1.52, 1.56, 8.72], [4.45, 1.56, 8.72], [2.99, 3.03, 8.85], [2.99, 0.08, 8.84], [5.98, 4.68, 9.76], [1.6, 1.56, 10.89], [4.38, 1.56, 10.89], [2.99, 3.12, 10.9], [2.99, 12.47, 10.9], [4.38, 4.68, 10.94], [1.6, 4.68, 10.94], [0.0, 1.56, 12.12], [2.99, 3.22, 12.94], [2.99, 6.13, 12.94], [4.49, 4.68, 13.06], [1.5, 4.68, 13.06], [0.0, 6.13, 13.19], [0.0, 3.22, 13.19], [2.99, 1.56, 14.0], [4.59, 4.68, 15.22], [1.4, 4.68, 15.22], [0.0, 0.0, 15.23], [0.0, 3.12, 15.23], [1.4, 1.56, 15.23], [4.59, 1.56, 15.23], [2.99, 4.68, 16.45], [0.0, 0.11, 17.26], [0.0, 3.01, 17.26], [1.5, 1.56, 17.39], [4.49, 1.56, 17.39], [2.99, 3.01, 17.52], [2.99, 0.11, 17.52], [0.0, 4.68, 18.33], [1.59, 1.56, 19.55], [4.39, 1.56, 19.55], [2.99, 3.12, 19.56], [2.99, 0.0, 19.56], [4.39, 4.68, 19.56], [1.59, 4.68, 19.56], [0.0, 1.56, 20.78], [2.99, 3.22, 21.59], [2.99, 6.13, 21.59], [4.49, 4.68, 21.72], [1.5, 4.68, 21.72], [0.0, 6.13, 21.85], [0.0, 3.22, 21.85], [2.99, 1.56, 22.66], [4.59, 4.68, 23.88], [1.4, 4.68, 23.88], [0.0, 0.0, 23.89], [0.0, 3.12, 23.89], [1.4, 1.56, 23.89], [4.59, 1.56, 23.89], [2.99, 4.68, 25.11], [0.01, 0.12, 25.94], [0.01, 3.01, 25.94], [1.51, 1.55, 26.02], [4.5, 1.56, 26.02], [3.0, 3.01, 26.18], [3.02, 0.12, 26.17], [5.97, 4.68, 26.95], [1.65, 1.55, 28.23], [4.41, 1.57, 28.26], [2.99, 3.13, 28.19], [3.05, 12.44, 28.19], [4.37, 4.7, 28.23], [1.56, 4.67, 28.25], [0.06, 1.45, 29.4], [3.04, 3.29, 30.26], [2.87, 6.15, 30.3], [4.49, 4.71, 30.31], [1.39, 4.75, 30.33], [5.84, 6.07, 30.63], [0.05, 3.19, 30.49], [3.35, 1.54, 31.05], [4.64, 10.91, 6.51], [1.34, 10.91, 6.51], [5.98, 6.23, 6.72], [5.98, 9.36, 6.72], [1.32, 7.79, 6.58], [4.66, 7.79, 6.58], [2.99, 10.91, 7.69], [5.98, 6.34, 8.73], [5.98, 9.25, 8.73], [1.52, 7.79, 8.72], [4.45, 7.79, 8.72], [2.99, 9.27, 8.85], [2.99, 6.32, 8.84], [5.98, 10.91, 9.76], [1.6, 7.79, 10.89], [4.38, 7.79, 10.89], [2.99, 9.35, 10.9], [2.99, 6.24, 10.9], [4.38, 10.91, 10.94], [1.6, 10.91, 10.94], [0.0, 7.79, 12.12], [2.99, 9.46, 12.94], [2.99, 12.37, 12.94], [4.49, 10.91, 13.06], [1.5, 10.91, 13.06], [0.0, 12.37, 13.19], [0.0, 9.46, 13.19], [2.99, 7.79, 14.0], [4.59, 10.91, 15.22], [1.4, 10.91, 15.22], [0.0, 6.24, 15.23], [0.0, 9.35, 15.23], [1.4, 7.79, 15.23], [4.59, 7.79, 15.23], [2.99, 10.91, 16.45], [0.0, 6.34, 17.26], [0.0, 9.25, 17.26], [1.5, 7.79, 17.39], [4.49, 7.79, 17.39], [2.99, 9.25, 17.52], [2.99, 6.34, 17.52], [0.0, 10.91, 18.33], [1.59, 7.79, 19.55], [4.39, 7.79, 19.55], [2.99, 9.35, 19.56], [2.99, 6.24, 19.56], [4.39, 10.91, 19.56], [1.59, 10.91, 19.56], [0.0, 7.79, 20.78], [2.99, 9.46, 21.59], [2.99, 12.37, 21.59], [4.49, 10.91, 21.72], [1.5, 10.91, 21.72], [0.0, 12.37, 21.85], [0.0, 9.46, 21.85], [2.99, 7.79, 22.66], [4.59, 10.91, 23.88], [1.4, 10.91, 23.88], [0.0, 6.24, 23.89], [0.0, 9.35, 23.89], [1.4, 7.79, 23.89], [4.59, 7.79, 23.89], [2.99, 10.91, 25.11], [5.97, 6.35, 25.93], [5.98, 9.24, 25.93], [1.48, 7.8, 26.04], [4.47, 7.79, 26.03], [2.98, 9.24, 26.18], [2.96, 6.33, 26.18], [0.01, 10.9, 26.96], [1.57, 7.8, 28.26], [4.36, 7.77, 28.23], [3.0, 9.36, 28.2], [2.95, 6.25, 28.21], [4.42, 10.9, 28.21], [1.61, 10.94, 28.19], [5.9, 7.83, 29.51], [2.96, 9.5, 30.24], [3.08, 12.29, 30.24], [4.58, 10.84, 30.47], [1.38, 10.86, 30.28], [0.1, 12.4, 30.64], [0.0, 9.5, 30.44], [2.45, 7.88, 31.15], [2.43, 12.1, 57.69], [4.11, 10.63, 58.29], [2.84, 9.03, 56.99], [0.79, 1.07, 56.85], [4.04, 6.92, 56.98], [5.36, 11.44, 56.15], [2.7, 5.19, 55.65], [4.11, 3.1, 55.61], [1.04, 9.53, 55.44], [2.36, 1.37, 54.76], [5.39, 7.61, 54.83], [3.9, 11.88, 53.99], [0.82, 5.59, 53.94], [2.39, 10.05, 53.47], [5.28, 3.71, 53.52], [0.75, 1.91, 52.78], [3.77, 8.14, 52.82], [5.36, 0.01, 52.15], [2.37, 6.25, 52.15], [0.92, 10.69, 51.62], [3.91, 4.45, 51.62], [5.37, 8.75, 50.84], [2.38, 2.51, 50.84], [4.04, 0.64, 50.18], [1.04, 6.87, 50.18], [2.38, 11.24, 49.52], [5.37, 5.0, 49.52], [3.91, 9.3, 48.73], [0.92, 3.06, 48.73], [2.37, 7.49, 48.2], [5.36, 1.26, 48.2], [0.78, 11.86, 47.54], [3.77, 5.62, 47.54], [5.36, 9.99, 46.88], [2.37, 3.76, 46.88], [0.92, 8.19, 46.35], [3.91, 1.96, 46.35], [5.37, 6.26, 45.57], [2.38, 0.02, 45.57], [4.04, 10.62, 44.91], [1.04, 4.38, 44.91], [2.38, 8.74, 44.25], [5.37, 2.51, 44.25], [3.91, 6.8, 43.47], [0.92, 0.57, 43.47], [2.37, 5.0, 42.94], [5.36, 11.24, 42.94], [0.78, 9.37, 42.28], [3.77, 3.13, 42.28], [5.36, 7.5, 41.62], [2.37, 1.27, 41.62], [0.92, 5.7, 41.09], [3.91, 11.94, 41.09], [5.37, 3.76, 40.31], [2.38, 10.0, 40.31], [4.04, 8.13, 39.65], [1.04, 1.89, 39.65], [2.38, 6.25, 38.99], [5.37, 0.02, 38.99], [3.91, 4.31, 38.2], [0.92, 10.55, 38.2], [2.37, 2.51, 37.67], [5.36, 8.75, 37.67], [0.76, 6.83, 37.03], [3.7, 0.58, 37.08], [5.36, 4.96, 36.32], [2.44, 11.11, 36.31], [0.91, 3.17, 35.84], [4.03, 9.37, 35.77], [5.44, 1.09, 35.23], [2.45, 7.45, 35.14], [4.05, 5.54, 34.3], [0.95, 11.64, 34.32], [2.36, 3.62, 33.67], [5.06, 9.97, 33.33], [3.53, 1.3, 33.4], [1.06, 8.09, 33.08], [5.61, 6.27, 32.56], [0.04, 3.01, 32.35], [0.64, 0.59, 32.37]], "relaxed_positions_A": [[4.64, 4.68, 6.51], [1.34, 4.68, 6.51], [5.98, 12.47, 6.72], [5.98, 3.12, 6.72], [1.32, 1.56, 6.58], [4.66, 1.56, 6.58], [2.99, 4.67, 7.69], [5.98, 0.1, 8.73], [5.98, 3.01, 8.73], [1.52, 1.56, 8.72], [4.45, 1.56, 8.72], [2.99, 3.03, 8.85], [2.99, 0.08, 8.84], [5.98, 4.68, 9.76], [1.6, 1.56, 10.89], [4.38, 1.56, 10.89], [2.99, 3.12, 10.9], [2.99, 12.47, 10.9], [4.38, 4.68, 10.94], [1.6, 4.68, 10.94], [0.0, 1.56, 12.12], [2.99, 3.22, 12.94], [2.99, 6.13, 12.94], [4.49, 4.68, 13.06], [1.5, 4.68, 13.06], [0.0, 6.13, 13.19], [0.0, 3.22, 13.19], [2.99, 1.56, 14.0], [4.59, 4.68, 15.22], [1.4, 4.68, 15.22], [0.0, 0.0, 15.23], [0.0, 3.12, 15.23], [1.4, 1.56, 15.23], [4.59, 1.56, 15.23], [2.99, 4.68, 16.45], [0.0, 0.11, 17.26], [0.0, 3.01, 17.26], [1.5, 1.56, 17.39], [4.49, 1.56, 17.39], [2.99, 3.01, 17.52], [2.99, 0.11, 17.52], [0.0, 4.68, 18.33], [1.59, 1.56, 19.55], [4.39, 1.56, 19.55], [2.99, 3.12, 19.56], [2.99, 0.0, 19.56], [4.39, 4.68, 19.56], [1.59, 4.68, 19.56], [0.0, 1.56, 20.78], [2.99, 3.22, 21.59], [2.99, 6.13, 21.59], [4.49, 4.68, 21.72], [1.5, 4.68, 21.72], [0.0, 6.13, 21.85], [0.0, 3.22, 21.85], [2.99, 1.56, 22.66], [4.59, 4.68, 23.88], [1.4, 4.68, 23.88], [0.0, 0.0, 23.89], [0.0, 3.12, 23.89], [1.4, 1.56, 23.89], [4.59, 1.56, 23.89], [2.99, 4.68, 25.11], [0.02, 0.11, 25.92], [0.01, 3.01, 25.93], [1.52, 1.54, 26.04], [4.51, 1.56, 26.04], [3.01, 3.01, 26.18], [3.03, 0.12, 26.16], [5.98, 4.68, 26.97], [1.67, 1.54, 28.22], [4.43, 1.57, 28.23], [3.01, 3.13, 28.2], [3.07, 12.44, 28.19], [4.38, 4.7, 28.21], [1.58, 4.67, 28.23], [0.08, 1.47, 29.4], [3.09, 3.27, 30.25], [2.88, 6.15, 30.28], [4.52, 4.69, 30.3], [1.4, 4.77, 30.34], [5.85, 6.08, 30.59], [0.1, 3.22, 30.44], [3.43, 1.53, 31.1], [4.64, 10.91, 6.51], [1.34, 10.91, 6.51], [5.98, 6.23, 6.72], [5.98, 9.36, 6.72], [1.32, 7.79, 6.58], [4.66, 7.79, 6.58], [2.99, 10.91, 7.69], [5.98, 6.34, 8.73], [5.98, 9.25, 8.73], [1.52, 7.79, 8.72], [4.45, 7.79, 8.72], [2.99, 9.27, 8.85], [2.99, 6.32, 8.84], [5.98, 10.91, 9.76], [1.6, 7.79, 10.89], [4.38, 7.79, 10.89], [2.99, 9.35, 10.9], [2.99, 6.24, 10.9], [4.38, 10.91, 10.94], [1.6, 10.91, 10.94], [0.0, 7.79, 12.12], [2.99, 9.46, 12.94], [2.99, 12.37, 12.94], [4.49, 10.91, 13.06], [1.5, 10.91, 13.06], [0.0, 12.37, 13.19], [0.0, 9.46, 13.19], [2.99, 7.79, 14.0], [4.59, 10.91, 15.22], [1.4, 10.91, 15.22], [0.0, 6.24, 15.23], [0.0, 9.35, 15.23], [1.4, 7.79, 15.23], [4.59, 7.79, 15.23], [2.99, 10.91, 16.45], [0.0, 6.34, 17.26], [0.0, 9.25, 17.26], [1.5, 7.79, 17.39], [4.49, 7.79, 17.39], [2.99, 9.25, 17.52], [2.99, 6.34, 17.52], [0.0, 10.91, 18.33], [1.59, 7.79, 19.55], [4.39, 7.79, 19.55], [2.99, 9.35, 19.56], [2.99, 6.24, 19.56], [4.39, 10.91, 19.56], [1.59, 10.91, 19.56], [0.0, 7.79, 20.78], [2.99, 9.46, 21.59], [2.99, 12.37, 21.59], [4.49, 10.91, 21.72], [1.5, 10.91, 21.72], [0.0, 12.37, 21.85], [0.0, 9.46, 21.85], [2.99, 7.79, 22.66], [4.59, 10.91, 23.88], [1.4, 10.91, 23.88], [0.0, 6.24, 23.89], [0.0, 9.35, 23.89], [1.4, 7.79, 23.89], [4.59, 7.79, 23.89], [2.99, 10.91, 25.11], [5.97, 6.34, 25.92], [5.98, 9.24, 25.92], [1.48, 7.8, 26.06], [4.47, 7.79, 26.04], [2.98, 9.24, 26.17], [2.97, 6.34, 26.18], [0.02, 10.9, 26.98], [1.58, 7.8, 28.23], [4.36, 7.77, 28.21], [3.0, 9.37, 28.2], [2.96, 6.25, 28.21], [4.42, 10.89, 28.17], [1.62, 10.95, 28.17], [5.9, 7.84, 29.51], [2.94, 9.5, 30.23], [3.1, 12.29, 30.23], [4.55, 10.83, 30.57], [1.36, 10.89, 30.28], [0.12, 12.45, 30.65], [-0.01, 9.53, 30.38], [2.44, 7.88, 31.16], [2.37, 12.1, 57.67], [4.04, 10.63, 58.27], [2.78, 9.03, 56.97], [0.73, 1.07, 56.83], [3.98, 6.92, 56.96], [5.3, 11.44, 56.13], [2.63, 5.19, 55.63], [4.04, 3.1, 55.59], [0.97, 9.52, 55.42], [2.3, 1.37, 54.74], [5.33, 7.61, 54.81], [3.84, 11.88, 53.97], [0.76, 5.59, 53.92], [2.33, 10.05, 53.45], [5.22, 3.71, 53.5], [0.68, 1.91, 52.76], [3.7, 8.14, 52.79], [5.3, 0.01, 52.13], [2.3, 6.25, 52.13], [0.85, 10.69, 51.6], [3.84, 4.45, 51.6], [5.3, 8.75, 50.82], [2.31, 2.51, 50.82], [3.97, 0.64, 50.15], [0.98, 6.87, 50.15], [2.31, 11.24, 49.5], [5.3, 5.0, 49.5], [3.84, 9.3, 48.71], [0.85, 3.06, 48.71], [2.3, 7.49, 48.18], [5.29, 1.26, 48.18], [0.72, 11.86, 47.52], [3.71, 5.62, 47.52], [5.3, 9.99, 46.86], [2.3, 3.76, 46.86], [0.85, 8.19, 46.33], [3.84, 1.96, 46.33], [5.3, 6.26, 45.55], [2.31, 0.02, 45.55], [3.97, 10.62, 44.89], [0.98, 4.38, 44.89], [2.31, 8.74, 44.23], [5.3, 2.51, 44.23], [3.84, 6.8, 43.45], [0.85, 0.57, 43.45], [2.3, 5.0, 42.92], [5.29, 11.24, 42.92], [0.72, 9.37, 42.26], [3.71, 3.13, 42.26], [5.3, 7.5, 41.6], [2.3, 1.27, 41.6], [0.85, 5.7, 41.07], [3.84, 11.94, 41.07], [5.3, 3.76, 40.29], [2.31, 10.0, 40.29], [3.97, 8.13, 39.62], [0.98, 1.89, 39.62], [2.31, 6.25, 38.97], [5.3, 0.02, 38.97], [3.84, 4.31, 38.18], [0.85, 10.55, 38.18], [2.3, 2.51, 37.65], [5.29, 8.75, 37.65], [0.69, 6.83, 37.02], [3.64, 0.57, 37.06], [5.29, 4.95, 36.3], [2.34, 11.12, 36.28], [0.84, 3.16, 35.79], [3.95, 9.37, 35.74], [5.36, 1.08, 35.18], [2.37, 7.45, 35.13], [3.99, 5.57, 34.27], [0.84, 11.6, 34.29], [2.38, 3.59, 33.68], [4.96, 9.96, 33.34], [3.38, 1.21, 33.44], [0.99, 8.09, 33.05], [5.59, 6.21, 32.55], [0.09, 3.11, 32.35], [0.66, 0.64, 32.39]], "largest_force_eV_per_A": 0.032}, "notes_on_the_results": {"warnings": ["The slab of Zn₂SnO₄ carries a field, by which its levels are put 0.33 eV lower at the interface than in its middle. The values are less sure for that.", "ZnSnAs₂'s bare levels, and so the dipole, are those of its partly filled plane, and may be far from a real surface's. So may the line-up, where the crystals hardly bond.", "In r²SCAN's narrower gaps the two crystals' bands overlap, so charge that passes between them may make the offsets too small.", "The joined cell has rearranged, moving an atom of Zn in ZnSnAs₂ by 2.7 Å, and another search could end elsewhere.", "Alone, the slab of Zn₂SnO₄ has rearranged, moving an atom of Zn by 2.3 Å. Its bare levels are that slab's, and the work is measured against it.", "The method joins the film to the table's slab again only where under 0.5 J/m² of work is left, so this joined cell is the search's own, and may not be the lowest. A lower one would have a higher work, and could have another line-up and dipole.", "The comparison with measurements had each search's own bare slabs and joined cell, so it doesn't test a work that is found this way."]}, "run_times": ["structure search with the learned potential PET-MAD and D3 (248 atoms): 677 s on 16 vCPUs (AMD EPYC).", "r²SCAN+rVV10 potentials and edges of a bulk crystal in our DFT code, 2 runs (8 to 14 atoms): 6 to 10 s each on 16 vCPUs (AMD EPYC).", "HSE06 band edges of a bulk crystal in our DFT code, 2 runs (8 to 14 atoms): 9 to 15 s each on 16 vCPUs (AMD EPYC).", "r²SCAN+rVV10 relaxation of a slab in our DFT code, 4 runs (80 to 248 atoms): 271 to 1,553 s each on 16 vCPUs (Intel Xeon).", "r²SCAN+rVV10 single point of a slab in our DFT code, 4 runs (80 to 248 atoms): 69 to 456 s each on 16 vCPUs (AMD EPYC, Intel Xeon).", "r²SCAN+rVV10 relaxation of a slab in our DFT code (248 atoms): 1,040 s on 60 vCPUs (Intel Xeon).", "r²SCAN+rVV10 single point of a slab in our DFT code (248 atoms): 338 s on 60 vCPUs (Intel Xeon).", "r²SCAN+rVV10 single point of the table's slab in our DFT code (168 atoms): 182 s on 16 vCPUs (Intel Xeon).", "HSE06 band edges of Zn₂SnO₄, at listed points and over the zone, in our DFT code (14 atoms): 13 s on 16 vCPUs (Intel Xeon).", "HSE06 band edges of ZnSnAs₂, at listed points and over the zone, in our DFT code (8 atoms): 11 s on 16 vCPUs (Intel Xeon)."]}